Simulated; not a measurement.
{"material": "One layer of InSe on one polar layer of α-In₂Se₃-type Al₂Te₃, in both of its polarities", "series": ["One layer of a semiconductor on one of α-In₂Se₃-type Al₂Te₃: the semiconductor, and with it the polar layer's strain changes", "One layer of InSe on one polar layer: the polar layer, and with it that layer's strain changes"], "method": "Plane-wave PAW DFT in VASP, with static nuclei and a dipole correction, for a free-standing stack. It's relaxed in r²SCAN+rVV10 at 380 eV and 9×9 k-points, and again in each of rev-vdW-DF2 and optB86b-vdW, on that method's own lattice. The cell has 1×1 of the semiconductor, on its own lattice, over 1×1 of the polar layer, which is strained to fit it. Their lattices are 0° apart. HSE06-D3(BJ) gives single points on the r²SCAN+rVV10 structures, at 350 eV and 6×6 k-points. Levels are generalised Kohn–Sham ones, on the mesh and the lines of symmetry, or for HSE06 on its mesh and at the main method's edges and valleys. Spin–orbit coupling is left out unless it's named, and starts with spin were tried in r²SCAN+rVV10. Each layer's type of structure is assumed, and it may never have been made in that form. In each polarity, every registry in which the layers share a threefold axis was roughly relaxed in rev-vdW-DF2, with the semiconductor as it is and turned by 60°, and all methods take the lowest. No lower symmetry was tried. Where the gap is small in rev-vdW-DF2, optB86b-vdW, r²SCAN+rVV10 and rev-vdW-DF2 with spin–orbit coupling, the levels, the step and any moved electrons are from a single point with a smearing of 0.01 eV, in place of 0.05. Where a gap is closed, or so small that the smearing lets charge cross it, those k-points are too few. So unless a doubt says otherwise, the levels there, and any step and moved electrons, are from single points with 30×30 k-points and a smearing of 0.01 eV. Without spin–orbit coupling, so are the other polarity's step and levels, and the energy between the polarities, which then sets the binding energy of the one with the smaller gap. The structures keep the usual settings. The FFT grids are set by hand, so that compared runs share them, and VASP warns wherever one is under its accurate size.", "definitions": "The binding energy is against the layers alone on the same lattice, per area of one interface, and a spacing is between the facing planes of atoms. The potential's step is the electrostatic potential in the vacuum above less that below, and so is positive where the dipole points up. An electron's vacuum level is that much higher below than above. The polarisation is the dipole per area, which is ε₀ times the step. The moved electrons are those that cross the middle of a gap as the layers are put together. A layer's edge is its highest filled or lowest empty state that lies mostly on its atoms, and is null if under 70% of that state does, if it may be a nearly free state, if the filled and empty bands cross, or if none was among the calculated bands. An offset between the layers' edges is also null if it's under 0.2 eV and the bands overlap by over 0.05 eV.", "known_errors": ["These junctions weren't checked against measurements. The polar layer's strain moves its band edges, and a real junction would have a moiré in its place.", "These methods' gaps, HSE06's included, are usually under a free layer's quasiparticle gap, so they can close the gap, and move charge across it, where a real junction wouldn't."], "doubts": ["Some of these results are doubtful; see the notes after them."], "layers_from_the_bottom": [{"layer": "α-In₂Se₃-type Al₂Te₃", "structure": "of α-In₂Se₃'s type", "r²SCAN+rVV10": {"own_lattice_constant_A": 4.085, "strain_percent": -1.95, "size_of_its_own_step_V": 1.472}}, {"layer": "InSe", "structure": "of GaSe's type", "r²SCAN+rVV10": {"own_lattice_constant_A": 4.005, "strain_percent": 0.0, "size_of_its_own_step_V": 0.0}}], "polarities": {"its dipole towards the semiconductor, which lies on its fourfold side": {"spacing_A": {"r²SCAN+rVV10": 3.35}, "potential's_step_V": {"r²SCAN+rVV10": 1.353, "HSE06-D3(BJ)": 1.399}, "electrons_moved_up_to_the_semiconductor_1e12_per_cm2": {"r²SCAN+rVV10": [3.07]}, "note_on_the_edges": "In rev-vdW-DF2 with spin–orbit coupling the filled and empty bands cross or nearly touch, so there is little or no gap.", "gap_eV": {"r²SCAN+rVV10": 0.146, "HSE06": 0.416}, "valence_and_conduction_edges_against_the_vacuum_above_eV": {"r²SCAN+rVV10": [-4.303, -4.157], "HSE06": [-4.438, -4.022]}, "their_places": {"r²SCAN+rVV10": ["0.26 of the way from Γ to M, with 100% and 0% on the layers from the bottom", "Γ, with 7% and 93% on the layers from the bottom"], "HSE06": ["0.26 of the way from Γ to M, with 100% and 0% on the layers from the bottom", "Γ, with 6% and 94% on the layers from the bottom"]}, "alignment": {"r²SCAN+rVV10": "broken, or nearly so, with the valence edge on the polar layer and the conduction edge on the semiconductor", "HSE06": "staggered, with the valence edge on the polar layer and the conduction edge on the semiconductor"}, "semiconductor's_valence_and_conduction_edges_over_the_polar_layer's_eV": {"r²SCAN+rVV10": [null, -0.963], "HSE06": [null, -0.998]}, "semiconductor's_edges_against_the_vacuum_below_the_polar_layer_eV": {"r²SCAN+rVV10": [null, -5.51], "HSE06": [null, -5.421]}}, "its dipole away from the semiconductor, which lies on its sixfold side": {"spacing_A": {"r²SCAN+rVV10": 3.32}, "potential's_step_V": {"r²SCAN+rVV10": -1.514, "HSE06-D3(BJ)": -1.522}, "electrons_moved_up_to_the_semiconductor_1e12_per_cm2": {"r²SCAN+rVV10": [1.69]}, "gap_eV": {"r²SCAN+rVV10": 1.047, "HSE06": 1.335}, "valence_and_conduction_edges_against_the_vacuum_above_eV": {"r²SCAN+rVV10": [-5.716, -4.669], "HSE06": [-5.89, -4.555]}, "their_places": {"r²SCAN+rVV10": ["0.26 of the way from Γ to M, with 100% and 0% on the layers from the bottom", "M, with 96% and 4% on the layers from the bottom"], "HSE06": ["0.26 of the way from Γ to M, with 100% and 0% on the layers from the bottom", "M, with 96% and 4% on the layers from the bottom"]}, "alignment": {"r²SCAN+rVV10": "straddling, with the valence edge on the polar layer and the conduction edge on the polar layer", "HSE06": "straddling, with the valence edge on the polar layer and the conduction edge on the polar layer"}, "semiconductor's_valence_and_conduction_edges_over_the_polar_layer's_eV": {"r²SCAN+rVV10": [null, 0.465], "HSE06": [null, 0.47]}, "semiconductor's_edges_against_the_vacuum_below_the_polar_layer_eV": {"r²SCAN+rVV10": [null, -2.689], "HSE06": [null, -2.563]}}}, "changes_as_the_dipole_turns_towards_the_semiconductor": {"energy_meV_per_A2": {"r²SCAN+rVV10": 0.51, "HSE06-D3(BJ)": 1.06}, "methods_agree_on_the_lower_polarity": "yes", "potential's_step_V": {"r²SCAN+rVV10": 2.867, "HSE06-D3(BJ)": 2.921}, "mean_electrostatic_potential_at_the_semiconductor's_atoms_over_the_polar_layer's_V": {"r²SCAN+rVV10": 1.408, "HSE06": 1.443}, "semiconductor's_conduction_edge_over_the_polar_layer's_eV": {"r²SCAN+rVV10": -1.429, "HSE06": -1.468, "methods_agree_on_the_sign": "yes"}}, "r²SCAN+rVV10_structure_with_the_dipole_towards_the_semiconductor": {"cell_A": [[3.4685, -2.0026, 0.0], [3.4685, 2.0026, 0.0], [0.0, 0.0, 30.0]], "fractional_positions": {"Te": "0.3333 0.3333 0.2400; 0.6667 0.6667 0.3434; 0.3333 0.3333 0.4708", "Al": "0.0000 0.0000 0.2865; 0.6667 0.6667 0.4280", "Se": "0.0000 0.0000 0.5825; 0.0000 0.0000 0.7609", "In": "0.6667 0.6667 0.6252; 0.6667 0.6667 0.7182"}}, "notes_on_the_results": {"doubts": ["In r²SCAN+rVV10, rev-vdW-DF2, rev-vdW-DF2 with spin–orbit coupling and optB86b-vdW the gap with the dipole towards the semiconductor is under 0.15 eV, or closed (bands that overlap can show as a negative gap, or as a small positive one). So small a gap is rough, since the k-mesh and the smearing can move it by a few hundredths of an eV or more."]}, "run_times": ["r²SCAN+rVV10 relaxation in VASP, 7 runs (4 to 9 atoms): 139 to 559 s each on 8 vCPUs (AMD EPYC, Intel Xeon).", "rev-vdW-DF2 relaxation in VASP, 17 runs (4 to 9 atoms): 108 to 307 s each on 8 vCPUs (AMD EPYC, Intel Xeon).", "r²SCAN+rVV10 single point and bands in VASP, 3 runs (9 atoms): 143 to 165 s each on 16 vCPUs (AMD EPYC, Intel Xeon).", "r²SCAN+rVV10 single points in VASP (4 atoms): 124 s on 8 vCPUs (AMD EPYC).", "rev-vdW-DF2 single point and bands in VASP, 3 runs (9 atoms): 106 to 176 s each on 8 vCPUs (AMD EPYC, Intel Xeon).", "rev-vdW-DF2 single point and bands with spin–orbit coupling in VASP, 3 runs (9 atoms): 372 to 632 s each on 16 vCPUs (AMD EPYC).", "rev-vdW-DF2 single point and bands in VASP, 2 runs (9 atoms): 71 to 95 s each on 32 vCPUs (AMD EPYC).", "rev-vdW-DF2 single point and bands with spin–orbit coupling in VASP (9 atoms): 1,597 s on 32 vCPUs (Intel Xeon).", "rev-vdW-DF2 single points in VASP (4 atoms): 80 s on 8 vCPUs (AMD EPYC).", "optB86b-vdW relaxation in VASP, 5 runs (4 to 9 atoms): 84 to 230 s each on 8 vCPUs (AMD EPYC, Intel Xeon).", "optB86b-vdW single point and bands in VASP, 3 runs (9 atoms): 134 to 254 s each on 8 vCPUs (AMD EPYC, Intel Xeon).", "optB86b-vdW single point and bands in VASP, 2 runs (9 atoms): 424 to 431 s each on 32 vCPUs (Intel Xeon).", "optB86b-vdW single points in VASP (4 atoms): 95 s on 8 vCPUs (Intel Xeon).", "r²SCAN+rVV10 single points with spin in VASP, 2 runs (9 atoms): 569 to 792 s each on 8 vCPUs (AMD EPYC).", "r²SCAN+rVV10 single points of the layers, together and alone, in VASP, 2 runs (9 atoms): 268 to 301 s each on 8 vCPUs (AMD EPYC, Intel Xeon).", "HSE06-D3(BJ) single point in VASP, 2 runs (9 atoms): 306 to 358 s each on 32 vCPUs (AMD EPYC, Intel Xeon)."]}